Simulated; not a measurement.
{"material": "amorphous Si₆₇Al₂₅La₈ oxynitride with 11% N", "family": "silicate, aluminate and oxynitride glasses", "design": {"Al": 25, "Mg": 0, "Sr": 0, "La": 8, "Y": 0, "Sc": 0, "Ta": 0, "Ti": 0, "nitrogen": 11}, "nominal_atomic_percent": {"Si": 24.46, "Al": 9.13, "La": 2.92, "O": 56.51, "N": 6.98}, "method": "One small cell of this glass, which a learned potential quenched from the melt. r²SCAN in the DFT code relaxed the atoms without spin, in a cell whose volume the potential had set, and HSE06 was run on the result. A gap lies between a cell's highest filled and lowest empty levels at Γ, so tail and defect states count. The formation energy is from the elements' crystals and O₂ and N₂ molecules, with no correction. The quench is many orders of magnitude faster than any real melt's, and the glass has no hydrogen or pores, so a deposited film may be denser or lighter. This composition may crystallise, unmix or lose nitrogen when it is really melted.", "check_against_measurements": "None of these values has been checked against measurements.", "atoms_in_the_cell": {"Al": 7, "La": 2, "N": 5, "O": 44, "Si": 19}, "shows_crystalline_order": false, "formation_energy_ev_per_atom": -2.808, "r2scan_gap_ev": 3.724, "hse06_gap_ev": 5.272, "relaxation": {"converged": true, "steps": 6, "energy_change_ev": -0.084, "largest_force_left_ev_per_angstrom": 0.044}, "structure_from_the_learned_potential": {"cubic_cell_side_angstrom": 10.164, "positions_angstrom": {"Al": [[1.892, 6.727, 0.989], [3.382, 1.787, 3.889], [6.239, 3.266, 10.038], [3.343, 4.825, 3.067], [0.338, 3.763, 9.329], [7.527, 1.216, 8.011], [2.811, 9.272, 4.24]], "La": [[8.519, 1.463, 1.32], [9.634, 5.4, 2.782]], "N": [[3.451, 0.258, 2.914], [5.41, 5.922, 5.4], [4.992, 5.237, 2.285], [0.148, 10.058, 1.011], [2.429, 8.495, 1.321]], "O": [[1.194, 0.016, 8.424], [4.201, 3.121, 3.078], [6.747, 3.967, 4.012], [8.231, 9.831, 8.555], [7.364, 2.029, 9.567], [4.208, 1.561, 5.363], [4.636, 3.741, 6.689], [9.447, 4.857, 0.223], [3.269, 5.912, 7.226], [0.244, 7.319, 1.695], [1.429, 7.817, 7.355], [7.663, 4.422, 6.439], [5.934, 7.562, 3.03], [8.205, 7.774, 6.87], [8.638, 1.987, 6.923], [2.053, 3.508, 9.525], [5.274, 7.164, 0.459], [8.678, 8.691, 4.284], [6.148, 8.404, 8.541], [7.518, 6.117, 1.477], [6.265, 8.419, 5.312], [1.984, 5.414, 2.165], [9.514, 1.02, 3.993], [2.556, 1.024, 0.231], [4.705, 9.687, 0.364], [1.719, 2.298, 4.053], [9.789, 3.096, 2.565], [0.967, 9.121, 3.605], [3.691, 7.803, 4.419], [5.945, 1.442, 7.339], [7.925, 6.298, 4.685], [1.875, 6.282, 9.494], [4.571, 2.897, 10.028], [0.013, 2.036, 9.804], [6.882, 4.798, 9.515], [3.404, 1.784, 7.938], [3.028, 4.911, 4.774], [9.74, 3.549, 5.094], [2.464, 9.765, 5.891], [8.313, 7.134, 9.346], [9.976, 4.126, 7.724], [3.635, 8.058, 8.713], [6.572, 3.032, 1.652], [10.156, 9.706, 6.138]], "Si": [[0.15, 2.481, 3.988], [0.856, 8.833, 1.873], [9.021, 3.497, 6.614], [5.688, 3.789, 2.76], [5.232, 7.428, 4.52], [7.763, 8.317, 8.348], [4.941, 8.354, 9.586], [4.005, 5.098, 6.041], [3.381, 9.911, 1.323], [5.911, 6.533, 1.783], [4.587, 2.087, 6.812], [2.532, 6.966, 8.198], [6.883, 5.085, 5.213], [3.195, 2.411, 9.419], [9.878, 9.712, 4.576], [8.064, 5.712, 10.08], [1.362, 9.404, 6.993], [7.774, 7.838, 5.338], [0.912, 0.662, 9.875]]}}, "structure_relaxed_by_dft": {"cubic_cell_side_angstrom": 10.164, "positions_angstrom": {"Al": [[1.881, 6.716, 0.989], [3.406, 1.804, 3.882], [6.234, 3.253, 10.036], [3.338, 4.827, 3.063], [0.349, 3.766, 9.328], [7.529, 1.205, 8.027], [2.844, 9.287, 4.255]], "La": [[8.515, 1.467, 1.32], [9.602, 5.409, 2.799]], "N": [[3.456, 0.264, 2.912], [5.402, 5.93, 5.391], [4.978, 5.262, 2.273], [0.155, 10.054, 1.019], [2.446, 8.478, 1.333]], "O": [[1.182, 0.032, 8.418], [4.222, 3.142, 3.079], [6.76, 3.999, 3.993], [8.233, 9.821, 8.586], [7.375, 2.018, 9.591], [4.239, 1.544, 5.349], [4.651, 3.747, 6.657], [9.433, 4.852, 0.239], [3.251, 5.9, 7.219], [0.243, 7.327, 1.712], [1.426, 7.818, 7.367], [7.651, 4.38, 6.429], [5.942, 7.579, 3.017], [8.205, 7.791, 6.873], [8.651, 1.96, 6.94], [2.06, 3.509, 9.519], [5.31, 7.179, 0.438], [8.673, 8.698, 4.3], [6.135, 8.422, 8.501], [7.512, 6.097, 1.476], [6.253, 8.428, 5.308], [1.956, 5.407, 2.174], [9.52, 1.017, 4.003], [2.551, 1.025, 0.216], [4.708, 9.687, 0.355], [1.726, 2.28, 4.041], [9.783, 3.113, 2.594], [0.973, 9.119, 3.608], [3.696, 7.797, 4.395], [5.948, 1.466, 7.363], [7.916, 6.303, 4.699], [1.866, 6.279, 9.493], [4.571, 2.868, 10.041], [0.007, 2.032, 9.808], [6.877, 4.78, 9.486], [3.403, 1.823, 7.915], [3.012, 4.901, 4.769], [9.765, 3.525, 5.117], [2.466, 9.757, 5.897], [8.288, 7.127, 9.348], [9.944, 4.135, 7.741], [3.619, 8.054, 8.72], [6.591, 3.051, 1.647], [10.156, 9.685, 6.141]], "Si": [[0.162, 2.473, 3.996], [0.874, 8.833, 1.876], [9.017, 3.471, 6.622], [5.698, 3.819, 2.742], [5.233, 7.433, 4.509], [7.75, 8.313, 8.354], [4.941, 8.361, 9.565], [3.997, 5.097, 6.03], [3.393, 9.904, 1.325], [5.91, 6.546, 1.779], [4.594, 2.095, 6.799], [2.53, 6.958, 8.195], [6.867, 5.08, 5.227], [3.201, 2.41, 9.406], [9.893, 9.713, 4.579], [8.045, 5.695, 10.069], [1.357, 9.4, 7.003], [7.759, 7.845, 5.343], [0.91, 0.665, 9.883]]}}, "run_times": ["a learned potential's quench at 7 K/ps in LAMMPS, 4 melts to a run, 4 runs (400 atoms): 2,613 to 4,106 s each on 4 vCPUs (AMD EPYC).", "a learned potential's quench of 6 small cells in LAMMPS (82 atoms): 188 s on 4 vCPUs (AMD EPYC).", "r²SCAN relaxation, 6 runs (77 to 82 atoms): 41 to 92 s each on 16 vCPUs (Intel Xeon).", "r²SCAN single point, 6 runs (77 to 82 atoms): 8 to 21 s each on 16 vCPUs (Intel Xeon).", "HSE06 single point, 6 runs (77 to 82 atoms): 20 to 44 s each on 16 vCPUs (Intel Xeon)."]}